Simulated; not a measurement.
{"formula": "Nb6W5Mn", "space_group": "Immm", "property": "magnetic ground state among collinear orders", "method": {"name": "r²SCAN", "program": "dft", "known_error": "On metals of V to Ni other than oxides and halides in our tests, it told rightly whether a magnet has a net moment or is an antiferromagnet in 82 of 96, made strong magnets' net moments 14% too large on average, and gave moments to 13 of 22 that have no magnetic order. Its competing phases and elements may have used any of our builds. Put on one zero, their energies agreed within 0.13 meV per atom in nine of ten, but about one magnetic run in fifty ended in another state."}, "notes": ["The moments are spins alone, and a site's is that within a sphere whose radius is about 0.4 of its atom's shortest bond.", "A label such as Nb1 counts that element's sites, in the structure's order.", "The values with spin–orbit coupling rest on a further run, with no atom moved and the spins started along c. All the others leave it out.", "Plain r²SCAN's moments in the antiferromagnetic metals that we tested were about right where the measured ones are large, but 1 to 2 μB too high where those are about 2 μB or less. Plain r²SCAN also gives moments, small or large, to many metals that have no magnetic order."], "caution": "Some of these results are doubtful; see the notes after them.", "structure": {"cell": {"a": 4.548, "b": 6.428, "c": 13.681}, "sites": [["Nb", "4g", 0, 0.2478, 0], ["Nb", "8l", 0, 0.2511, 0.3327], ["W", "2b", 0, 0.5, 0.5], ["W", "4i", 0, 0, 0.1669], ["W", "4j", 0.5, 0, 0.3358], ["Mn", "2c", 0.5, 0.5, 0]], "relaxed_in": "r²SCAN", "starting_structure": "a guess, made by putting other elements into a known structure and scaling its cell"}, "values": {"magnetic_order": "antiferromagnetic", "kind_of_order_is_decided_in_this_method": true, "net_moment_μB_per_formula_unit": 0.0, "site_moments_μB": {"Nb1": [0.24, -0.24], "Nb2": [0.11, -0.11], "W1": [0.03, -0.03], "W3": [0.09, -0.09], "Mn": [3.02, -3.02]}, "with_spin_orbit": {"sizes_of_spin_moments_μB": {"Nb": {"from": 0.11, "to": 0.22}, "Mn": 3.08}}, "without_it_on_the_same_k_points": {"sizes_of_spin_moments_μB": {"Nb": {"from": 0.11, "to": 0.22}, "Mn": 3.08}}, "list_of_orders": [{"order": "the ground state's order (spins opposed in none of the Mn–Mn pairs at 4.55 Å, none at 6.43 Å and all at 7.88 Å)", "energy_meV_per_magnetic_atom": -72}, {"order": "spins opposed in all of the Mn–Mn pairs at 4.55 Å, none at 6.43 Å and half at 7.88 Å", "energy_meV_per_magnetic_atom": -63}, {"order": "spins opposed in none of the Mn–Mn pairs at 4.55 Å, all at 6.43 Å and half at 7.88 Å", "energy_meV_per_magnetic_atom": -32}, {"order": "parallel spins", "energy_meV_per_magnetic_atom": 0}]}, "ground_state": {"method": "r²SCAN", "program": "dft", "energy_above_hull_meV_per_atom": 50}, "notes_on_the_results": {"notes": ["By their coarse meshes of k-points, the list's energies can be several meV off.", "Spins are parallel out to 7.87 Å, and opposed in all of the Mn–Mn pairs at 7.89 Å and in none at 9.10 Å. The spins form alternating (001) layers, 6.8 Å apart.", "This is the lowest state found from six collinear starts. The list's distances and energies, per Mn, are from rougher runs with fewer k-points, on the structure relaxed from parallel spins. With the two compared states relaxed and with the full k-points, this state lies 72 meV per Mn below parallel spins. The list leaves out further states, from +9.8 up."]}}